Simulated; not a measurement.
{"formula": "Ti5NbMn6", "space_group": "Immm", "property": "Bader charges", "method": {"name": "r²SCAN, with Bader's analysis of the density", "program": "our DFT code", "known_error": "In our tests on over 100 crystals, our DFT code's and VASP's mean charges of an element differed by 0.01 e in the median, and by about 0.3 e at most, in perchlorates, where our DFT code's match a calculation with all the electrons."}, "notes": ["Sites are numbered by element in the order of the structure's list, and are given only where an element's atoms differ by 0.05 e or more.", "A Bader charge is not an oxidation state: in a salt it's usually smaller, and in an alloy it also counts how the atoms share the space.", "Our own script averages the atoms' charges, and gives any maximum of the density on a bond between two like atoms of a non-metal or metalloid to those atoms.", "Electrons between the atoms, as in an electride, count as an atom's unless the density has a maximum there.", "The remaining notes are on the crystal's structure and ground state.", "r²SCAN can give a metal moments that are too large, or that the real one lacks, and can choose the wrong order."], "structure": {"cell": {"a": 4.265, "b": 6.034, "c": 12.808}, "sites": [["Ti", "2a", 0, 0, 0], ["Ti", "4i", 0, 0, 0.3295], ["Ti", "4j", 0.5, 0, 0.166], ["Nb", "2d", 0.5, 0, 0.5], ["Mn", "4h", 0, 0.2495, 0.5], ["Mn", "8l", 0, 0.2502, 0.1666]], "relaxed_in": "r²SCAN", "starting_structure": "a guess, made by putting other elements into another crystal's structure, and relaxing or resizing it with learned potentials"}, "values": {"mean_charges_e": {"Ti": 1.14, "Nb": 0.46, "Mn": -1.03}, "charges_of_unlike_sites_e": {"Mn1": -0.97, "Mn2": -1.06}, "mean_basin_volumes_Å3": {"Ti": 10.2, "Nb": 15.2, "Mn": 16.4}}, "ground_state": {"method": "r²SCAN", "program": "our DFT code", "energy_above_hull_meV_per_atom": 17, "magnetic_order": "ferrimagnetic"}, "run_times": {"this_property": ["Our DFT code, r²SCAN single point with Bader charges (12 atoms, 540 k-points, spin-polarised): 39 s on 16 vCPUs (AMD EPYC)."]}}